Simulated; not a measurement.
{"property": "how strain changes a point defect's energies", "host": "wurtzite ZnO", "formula": "ZnO", "defect": "Ag on a site of Zn paired with Sn on a site of Zn", "symbol": "Ag_Zn–Sn_Zn", "method": "Plane-wave PAW DFT, in a supercell of 300 sites with one k-point at Γ, Gaussian smearing of 0.01 eV and no symmetry, at 0 K and without vibrations, dispersion or spin–orbit coupling. Each charge starts from its own lowest site, structure and spin, which a search of many sites, rebonded shapes and random moves had found in r²SCAN and HSE06, without strain and with an older build. HSE06 relaxed the atoms to 0.005 eV/Å without strain, and to 0.01 at each strain of the series. DD-r²SCAN and r²SCAN each moved the atoms again, without strain. Each method has its own lattice and elastic constants, and its cutoff's middle is 510 eV in HSE06, 570 eV in DD-r²SCAN and 570 eV in r²SCAN. DD-r²SCAN is a dielectric-dependent global hybrid on r²SCAN, whose 23.1% of exact exchange is the inverse of r²SCAN's optical permittivity. Each relaxed cell was searched for lower electronic states, with an open shell's net spin held. A strained one starts from the unstrained structure and magnetic order, so another form may come lower under strain. Dipoles come from the stress less the perfect supercell's, averaged over the defect's own symmetry. Charged formation energies have Kumagai and Oba's correction, with r²SCAN's static permittivity and its slope in the strain. Their dipoles take the band edge's own slope, in place of the program's estimated offset.", "known_error": "Against measurements, and as a share of their mean size, HSE06 missed the volumes of 12 dopants in Si, Ge, GaAs and diamond by 20% on average, the pressure shifts of 16 levels in Si, Ge, GaAs and InP by 19%, and the traceless dipoles of 6 defects in Si and diamond by 26%, with every clear sign right. Most of those levels' shifts are largely the band's own. No other host was checked, and so no oxide or nitride.", "definitions": "Strain and stress are positive in tension. The conventional cell's a lies along x and its b in the plane of x and y, and tensors are listed as xx, yy, zz, yz, xz and xy. The elastic dipole is minus the formation energy's slope in the strain, with the atoms' chemical potentials fixed. The relaxation volume is that energy's slope in the pressure, where 1 Å³ is 6.24 meV/GPa. It's the crystal's change of volume at a fixed number of sites. An atom's listed neighbours are only its nearest, and may leave out bonds that are over about a tenth longer. A charged defect's values depend on where its electrons go, and have the Fermi level tied to the valence band's top unless they name the conduction band. Where a strain splits either edge, dipoles and slopes take its mean, while the series takes the highest valence state and the lowest conduction one. Under biaxial strain the crystal is a film on the named plane with a free face, and under uniaxial stress a bar along the named direction with free sides, both by linear elasticity. Slopes are for the printed orientation under each equivalent plane or direction. The series takes at each sign the one that lowers the energy most, as if the defect could turn. Each charge is oriented and turned by itself, so the difference of two charges' printed slopes needn't be a level's. The values hold only for the printed form and its copies under the host's symmetry. Any form on an unlike site or along an unlike bond (basal instead of along c, or the reverse) wasn't strained, though it can lie close in energy and have slopes of the other sign.", "notes": [], "host_crystal": {"space_group": "P6_3mc", "a_b_c_Å": {"HSE06": [3.249, 3.249, 5.221], "DD-r²SCAN": [3.226, 3.226, 5.176], "r²SCAN": [3.236, 3.236, 5.211]}, "volume_per_atom_Å3": {"HSE06": 11.94, "DD-r²SCAN": 11.66, "r²SCAN": 11.81}, "bulk_modulus_GPa": {"HSE06": 145, "DD-r²SCAN": 158, "r²SCAN": 150}, "elastic_constants_in_HSE06_GPa": {"C11": 213, "C12": 121, "C13": 105, "C33": 219, "C44": 43, "C66": 46}, "band_gap_eV": {"HSE06": 2.52, "DD-r²SCAN": 3.41, "r²SCAN": 1.26}, "gap_under_pressure_meV_per_GPa": {"HSE06": 16.1, "DD-r²SCAN": 15.4, "r²SCAN": 10.3}, "dipole_to_add_per_unit_charge_for_the_conduction_band_in_HSE06_eV": [1.6, 1.6, 3.6, 0.0, 0.0, 0.0]}, "states": [{"charge": 2, "net_spin_μB": 1, "structure_in_HSE06": {"point_group_within_0.04_Å": "1", "in_words": "One Sn has 5 O at 1.96 to 2.15 Å, and lies 0.22 Å from a site of Zn, which in the perfect crystal has 4 neighbours at a mean 1.98 Å. One Ag has 3 O at 2.04 to 2.15 Å, and lies 0.34 Å from a site of Zn, which in the perfect crystal has 4 neighbours at a mean 1.98 Å. One O lies between the sites, with 2 Zn at 1.95 to 1.99 Å, 1 Ag at 2.10 Å and 1 Sn at 2.15 Å. A site of O, which in the perfect crystal has 4 neighbours at a mean 1.98 Å, is empty, with 1 Ag at 1.85 Å, 2 Zn at 2.12 to 2.21 Å and 1 Zn at 2.43 Å from its middle. The host's other largest moves are Zn by 0.44 Å. The largest moments, in μB, are 0.42 on Ag, 0.22 on O and 0.19 on O.", "nearest_atoms_Å": ["Ag -1.14 -0.86 -0.71", "Sn 0.35 0.27 1.96", "O 0.47 0.38 -0.18", "Zn 0.35 2.32 -0.39", "O -1.31 -0.74 1.80", "O 0.33 2.25 1.72", "Zn 2.09 -0.76 -0.40", "O 2.04 -0.76 1.69", "O -1.40 -2.83 -1.19", "O 0.36 0.25 4.02", "O -2.96 0.21 -1.11", "Zn 0.30 0.20 -3.49"]}, "Bader_charges_and_volumes_in_HSE06": "Sn +2.48 e and 11.5 Å³; Ag +0.89 e and 17.4 Å³; O -1.26 e and 13.2 Å³; the perfect host's O -1.31 e and 13.4 Å³; the perfect host's Zn +1.31 e and 10.4 Å³", "elastic_dipole_eV": {"HSE06": [18.8, 20.8, 14.5, 1.6, 1.2, 2.3], "DD-r²SCAN": [19.9, 22.0, 15.0, 1.6, 1.2, 2.4], "r²SCAN": [19.7, 21.6, 14.7, 1.5, 1.3, 1.8]}, "relaxation_volume_Å3": {"HSE06": 19.8, "DD-r²SCAN": 19.1, "r²SCAN": 19.8}, "relaxation_volume_with_the_Fermi_level_at_the_conduction_band_Å3": {"HSE06": 25.0, "DD-r²SCAN": 24.0, "r²SCAN": 23.1}, "slopes_of_the_formation_energy": {"meV_per_%_of_biaxial_strain": {"(0 0 1)": {"HSE06": -258, "DD-r²SCAN": -265, "r²SCAN": -263}}, "meV_per_%_of_strain_under_uniaxial_stress": {"[1 0 0]": {"HSE06": -58, "DD-r²SCAN": -58, "r²SCAN": -55}, "[1 1 0]": {"HSE06": -108, "DD-r²SCAN": -110, "r²SCAN": -100}, "[0 1 0]": {"HSE06": -52, "DD-r²SCAN": -50, "r²SCAN": -53}}}}, {"charge": 1, "net_spin_μB": 0, "structure_in_HSE06": {"point_group_within_0.1_Å": "m", "in_words": "One Sn has 5 O at 1.96 to 2.09 Å, and lies 0.27 Å from a site of Zn, which in the perfect crystal has 4 neighbours at a mean 1.98 Å. One Ag has 3 O at 2.20 to 2.29 Å and 1 O at 2.55 Å, and lies 0.28 Å from a site of Zn, which in the perfect crystal has 4 neighbours at a mean 1.98 Å. One O lies between the sites, with 2 Zn at 1.94 Å, 1 Sn at 2.09 Å and 1 Ag at 2.29 Å. A site of O, which in the perfect crystal has 4 neighbours at a mean 1.98 Å, is empty, with 1 Ag at 2.04 Å, 2 Zn at 2.13 Å and 1 Zn at 2.34 Å from its middle. The host's other largest moves are Zn by 0.36 Å, O by 0.35 Å, O by 0.35 Å and O by 0.31 Å.", "nearest_atoms_Å": ["Ag -1.36 -0.79 -0.68", "Sn 0.41 0.24 1.91", "O 0.57 0.33 -0.17", "Zn 0.38 2.25 -0.41", "Zn 2.14 -0.79 -0.41", "O -1.28 -0.74 1.87", "O 0.37 2.23 1.71", "O 2.12 -0.79 1.71", "O 0.43 0.25 4.00", "O -3.15 0.39 -1.17", "O -1.24 -2.93 -1.17", "Zn 0.32 0.19 -3.39"]}, "Bader_charges_and_volumes_in_HSE06": "Sn +2.48 e and 11.4 Å³; Ag +0.57 e and 19.3 Å³; O -1.29 e and 13.4 Å³", "elastic_dipole_eV": {"HSE06": [18.7, 19.4, 12.3, 0.9, 1.5, -0.6], "DD-r²SCAN": [19.7, 20.4, 12.4, 0.9, 1.5, -0.6], "r²SCAN": [19.1, 19.9, 12.3, 0.8, 1.3, -0.7]}, "relaxation_volume_Å3": {"HSE06": 18.4, "DD-r²SCAN": 17.5, "r²SCAN": 18.1}, "relaxation_volume_with_the_Fermi_level_at_the_conduction_band_Å3": {"HSE06": 21.0, "DD-r²SCAN": 20.0, "r²SCAN": 19.8}, "slopes_of_the_formation_energy": {"meV_per_%_of_biaxial_strain": {"(0 0 1)": {"HSE06": -264, "DD-r²SCAN": -274, "r²SCAN": -265}}, "meV_per_%_of_strain_under_uniaxial_stress": {"[1 0 0], [1 1 0]": {"HSE06": -70, "DD-r²SCAN": -70, "r²SCAN": -64}, "[0 1 0]": {"HSE06": -83, "DD-r²SCAN": -84, "r²SCAN": -81}}}}], "levels": [{"transition": "(+2/+1)", "notes": ["In r²SCAN it lies outside the gap."], "above_the_valence_band_eV": {"HSE06": 0.41, "DD-r²SCAN": 0.76, "r²SCAN": -0.16}, "growth_of_its_distance_from_the_valence_band_meV_per_GPa": {"HSE06": -9, "DD-r²SCAN": -10, "r²SCAN": -11}, "growth_of_its_distance_from_the_conduction_band_meV_per_GPa": {"HSE06": 25, "DD-r²SCAN": 25, "r²SCAN": 21}}], "agreement_of_the_methods": "Each of the defect's volumes and slopes has 3 methods. Of the 13 that aren't close to zero, they agree on every sign, and their range is a median 5% of the largest size. They agree on the order of the charges' volumes.", "series_in_HSE06": {"hydrostatic_pressure": {"volume_change_%": [-1.5, 0.0, 1.5], "pressure_GPa": [2.25, 0.0, -2.1], "band_gap_eV": [2.559, 2.524, 2.489], "charge_+2": {"change_in_formation_energy_meV": [268, 0, -266], "the_same_at_the_conduction_band_meV": [338, 0, -336], "mean_distance_from_Sn_to_its_5_nearest_O_Å": [2.025, 2.03, 2.034], "mean_distance_from_Ag_to_its_3_nearest_O_Å": [2.089, 2.097, 2.107]}, "charge_+1": {"change_in_formation_energy_meV": [251, 0, -248], "the_same_at_the_conduction_band_meV": [286, 0, -284], "mean_distance_from_Sn_to_its_5_nearest_O_Å": [2.022, 2.026, 2.031], "mean_distance_from_Ag_to_its_3_nearest_O_Å": [2.218, 2.229, 2.24]}, "(+2/+1)_above_the_valence_band_eV": [0.391, 0.409, 0.426]}, "biaxial_strain_on_(0 0 1)": {"strain_%": [-2.0, -1.0, 0.0, 1.0, 2.0], "stress_GPa": [-4.88, -2.39, 0.0, 2.27, 4.43], "volume_change_per_unit_strain": 1.04, "band_gap_eV": [2.508, 2.519, 2.524, 2.523, 2.516], "rise_of_the_valence_top_beyond_its_mean_slope_meV": [2, 1, 0, 1, 3], "charge_+2": {"change_in_formation_energy_meV": [507, 255, 0, -258, -518], "the_same_at_the_conduction_band_meV": [475, 245, 0, -260, -534], "mean_distance_from_Sn_to_its_5_nearest_O_Å": [2.024, 2.026, 2.03, 2.033, 2.036], "mean_distance_from_Ag_to_its_3_nearest_O_Å": [2.075, 2.086, 2.097, 2.11, 2.123]}, "charge_+1": {"change_in_formation_energy_meV": [520, 262, 0, -263, -527], "the_same_at_the_conduction_band_meV": [504, 257, 0, -264, -535], "mean_distance_from_Sn_to_its_5_nearest_O_Å": [2.018, 2.022, 2.026, 2.03, 2.034], "mean_distance_from_Ag_to_its_3_nearest_O_Å": [2.196, 2.213, 2.229, 2.245, 2.262]}, "(+2/+1)_above_the_valence_band_eV": [0.422, 0.416, 0.409, 0.404, 0.4]}, "uniaxial_stress_along_[1 0 0]_unless_another_is_named": {"strain_%": [-1.0, 0.0, 1.0], "stress_GPa": [-1.33, 0.0, 1.3], "volume_change_per_unit_strain": 0.29, "band_gap_eV": [2.506, 2.524, 2.507], "rise_of_the_valence_top_beyond_its_mean_slope_meV": [17, 0, 16], "charge_+2": {"direction": ["[0 1 0]", null, "[1 1 0]"], "change_in_formation_energy_meV": [83, 0, -77], "the_same_at_the_conduction_band_meV": [47, 0, -111], "mean_distance_from_Sn_to_its_5_nearest_O_Å": [2.029, 2.03, 2.031], "mean_distance_from_Ag_to_its_3_nearest_O_Å": [2.094, 2.097, 2.099]}, "charge_+1": {"direction": ["[1 0 0]", null, "[0 1 0]"], "change_in_formation_energy_meV": [84, 0, -70], "the_same_at_the_conduction_band_meV": [66, 0, -87], "mean_distance_from_Sn_to_its_5_nearest_O_Å": [2.025, 2.026, 2.028], "mean_distance_from_Ag_to_its_3_nearest_O_Å": [2.226, 2.229, 2.235]}, "(+2/+1)_above_the_valence_band_eV": [0.409, 0.409, 0.416]}}, "run_times": ["HSE06 relaxation and search for lower states of the perfect supercell, in the DFT code (300 atoms): 42 s on one H200.", "HSE06 relaxation and search for lower states, in the DFT code, 2 runs (300 atoms): 54 to 88 s each on one H100.", "HSE06 relaxations and searches for lower states under strain of the perfect supercell, in the DFT code, 5 runs (300 atoms): 83 to 149 s each on one H200.", "HSE06 relaxations and searches for lower states under strain, in the DFT code, 2 runs (300 atoms): 377 to 397 s each on one H100.", "DD-r²SCAN relaxation and search for lower states of the perfect supercell, in the DFT code (300 atoms): 66 s on one H200.", "DD-r²SCAN relaxation and search for lower states, in the DFT code, 2 runs (300 atoms): 94 to 106 s each on one H100.", "r²SCAN relaxation and search for lower states of the perfect supercell, in the DFT code (300 atoms): 86 s on 32 vCPUs (AMD EPYC).", "r²SCAN relaxation and search for lower states, in the DFT code, 2 runs (300 atoms): 209 to 417 s each on 32 vCPUs (Intel Xeon 6975P-C)."]}